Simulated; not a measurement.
{"formula": "MnPd6Pt", "space_group": "Fm-3m", "property": "plasma frequency and Fermi velocity", "method": {"name": "r²SCAN", "program": "The DFT code and BoltzTraP2 26.3.1", "known_error": "In our tests on 28 metals, its plasma frequencies missed the measured ones by 13% in the median and were mostly too high, most of all in the magnets Fe and FeSn, at 1.7 and 2.6 times the measured."}, "notes": ["BoltzTraP2 interpolated the bands from 969 irreducible k-points. The sums over the Fermi surface are at 300 K, without spin–orbit coupling. The plasma frequency is Drude's, unscreened. All electrons are taken to have one mean free path λ, which isn't calculated. Correlations that make electrons heavier are left out.", "These are the figures of the magnetic order that is given, and can change much with that order.", "The remaining notes are on the crystal's structure and ground state.", "r²SCAN can give a metal moments that are too large, or that the real one lacks, and can choose the wrong order."], "values": {"plasma_frequency_eV": 5.7, "rms_fermi_velocity_1e5_m_per_s": 4.33, "resistivity_times_mean_free_path_1e-16_ohm_m2": 7.97, "spin_polarisation_of_current_percent": -1}, "structure": {"cell": {"a": 7.819}, "sites": [["Mn", "4a", 0, 0, 0], ["Pd", "24d", 0, 0.25, 0.25], ["Pt", "4b", 0.5, 0.5, 0.5]], "relaxed_in": "r²SCAN", "starting_structure": "a guess, made by putting other elements into another crystal's structure, and relaxing or resizing it with learned potentials"}, "ground_state": {"method": "r²SCAN", "program": "dft", "energy_above_hull_meV_per_atom": 0, "magnetic_order": "ferromagnetic"}, "notes_on_the_results": {"notes": ["The mean plasma frequency is 4.00 eV for the majority spin and 4.06 eV for the minority spin, which add in squares. In these sums the two spins have 0.21 and 0.78 states per eV and atom, with root-mean-square velocities of 6.64 and 3.47 × 10⁵ m/s. With one relaxation time, the current's spin polarisation is 1%, in favour of the minority spin."]}, "run_times": {"this_property": ["r²SCAN single point with band energies (8 atoms, 1,024 k-points, bands at 35 k-points, spin-polarised): 22 s on 4 vCPUs (AMD EPYC).", "r²SCAN single point with band energies, 10 runs (8 atoms, 1,024 k-points, spin-polarised): from 11 s (bands at 72 k-points) to 30 s (bands at 320 k-points) on 16 vCPUs (AMD EPYC), summing to 3.6 min.", "BoltzTraP2, band interpolation and Boltzmann transport, 5 runs (8 atoms, 30 bands): from 31 s (35 irreducible k-points) to 53 s (413 irreducible k-points) on 4 vCPUs (AMD EPYC), summing to 3.5 min.", "Together these used 73 vCPU-minutes."]}}